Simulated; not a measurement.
{"title": "Ordered monolayers of R–OH (R = phenyl) on bare RuO₂(110)", "method": "Plane-wave PAW DFT in VASP 6.6.1, at 0 K with no vibrations. rev-vdW-DF2 relaxed the structures, and r²SCAN+rVV10, optB88-vdW and BEEF-vdW are single points on those. The three vdW-DFs use VASP's recommended PAW datasets at 500 eV, and r²SCAN+rVV10 harder ones at 600 eV. The single points have real-space projectors, a dipole correction and on a metal a finer mesh of k-points than the relaxations. Smearing is Gaussian, of 0.15 eV on a metal and otherwise 0.03, and energies are extrapolated to none. At each density, rigid molecules with extended chains were packed from random starts, the learned potential PET-MAD-S with D3 relaxed and varied the best of those, and DFT relaxed the lowest few. The free molecule is the lowest of up to four conformers, with its chain extended. A second search on the potential began from the lowest arrangements of the heads and their protons that it had found with ethyl tails.", "known_errors": "This kind of calculation missed our marks against measured monolayers, each of which was compared at its measured density, or else at the one with the lowest energy per molecule. For 33 layers the change of work function was off by 0.5 to 0.6 eV (69 to 87%, by the functional), mostly too negative, which is about as poor as guessing one value. Only 8 of those were measured from a clean face, and there rev-vdW-DF2 was off by 0.4 eV (56%). The tilts of 22 were off by 23° (109%), mostly too large. The thicknesses of 13 were off by 18%, and the densities of 18 by 19%, both mostly too small. The energies are unchecked. A second, harder search of 55 random layers found a packing over 0.1 eV lower for 3 of them, by up to 0.3 eV (16%). It moved their changes of work function, which depend strongly on the packing, by about 0.14 eV (12%) on average, and by up to 1.6 eV. Finer k-points moved 16 layers' energies by at most 0.02 eV (0.3% on average). The layer is a perfect crystal with at most three molecules in its cell, on a flat face. So small a cell can space the heads unevenly, which overstates a layer's crowding. A real layer has disordered chains, domains and pinholes, and may rebuild the face, as thiolates do on Cu, Ag and Au by binding adatoms. The search started from the stated form of the head, with acidic protons free to move, so another form may be lower. No barrier to forming the layer, or to its falling apart, was calculated. The energies leave out the entropy that a gas loses on binding, and any solvent, so they don't by themselves say which density forms. ", "face": {"name": "bare RuO₂(110)", "made": "The slab was cut from the bulk crystal, with 3 trilayers. The lowest is held at the bulk's places. It keeps the lattice constants of r²SCAN+rVV10, and was relaxed again in each layer's own cell.", "caveat": "This slab's lowest state is magnetic in r²SCAN+rVV10, and more weakly so in RPBE, which wasn't checked against a measurement. The values here are with no spin."}, "molecule": {"formula": "C₆H₆O", "smiles": "Oc1ccccc1", "R": "phenyl"}, "equation": "R–OH → RO* + H*", "notation": "* marks what is on the face, and a negative energy is downhill from the clean face and the gas. The H* is on one of the face's anions. A tilt is from the face's normal, and the thickness runs from the clean face's highest atom to each molecule's highest, both other than H, and is averaged over the cell's molecules. The change of work function is that of the vacuum level over the face, against that under the slab.", "layers": [{"molecules_per_nm²": 5.1, "area_per_molecule_Å²": 19.6, "molecules_in_the_cell": 2, "k_points": "7×7", "energy_of_the_equation_per_molecule_eV": {"rev-vdW-DF2": -1.73, "r²SCAN+rVV10": -1.93, "optB88-vdW": -1.95, "BEEF-vdW": -1.16}, "energy_per_area_in_rev-vdW-DF2_eV_per_nm²": -8.8, "change_of_work_function_eV": {"rev-vdW-DF2": -2.05, "r²SCAN+rVV10": -2.06, "optB88-vdW": -2.06, "BEEF-vdW": -2.01}, "work_function_of_the_clean_slab_eV": {"rev-vdW-DF2": 5.68, "r²SCAN+rVV10": 5.61, "optB88-vdW": 5.75, "BEEF-vdW": 5.78}, "tilt_of_each_tail_degrees": [17, 17], "thickness_Å": 4.7, "each_molecule's_bonds_to_the_face_Å": ["O–Ru 2.06", "O–Ru 2.06"], "packings_relaxed_with_the_potential": 360, "DFT's_other_packings_above_it_eV_per_molecule": [0.0, 0.2], "doubts": ["Some of these results are doubtful; see the notes after them."], "notes_on_the_results": {"doubts": ["A run with spin in rev-vdW-DF2, on the relaxations' k-points, kept 1.0 μB a cell, which the values leave out."]}}, {"molecules_per_nm²": 3.4, "area_per_molecule_Å²": 29.4, "molecules_in_the_cell": 2, "k_points": "5×6", "energy_of_the_equation_per_molecule_eV": {"rev-vdW-DF2": -2.07, "r²SCAN+rVV10": -2.28, "optB88-vdW": -2.28, "BEEF-vdW": -1.49}, "energy_per_area_in_rev-vdW-DF2_eV_per_nm²": -7.1, "change_of_work_function_eV": {"rev-vdW-DF2": -0.85, "r²SCAN+rVV10": -0.78, "optB88-vdW": -0.86, "BEEF-vdW": -0.79}, "work_function_of_the_clean_slab_eV": {"rev-vdW-DF2": 5.68, "r²SCAN+rVV10": 5.62, "optB88-vdW": 5.76, "BEEF-vdW": 5.79}, "tilt_of_each_tail_degrees": [35, 59], "thickness_Å": 3.6, "each_molecule's_bonds_to_the_face_Å": ["O–Ru 2.02", "O–Ru 2.04, C–Ru 2.57"], "packings_relaxed_with_the_potential": 345, "DFT's_other_packings_above_it_eV_per_molecule": [0.01, 0.02, 0.05], "doubts": ["Some of these results are doubtful; see the notes after them."], "notes_on_the_results": {"doubts": ["A run with spin in rev-vdW-DF2, on the relaxations' k-points, kept 0.9 μB a cell, which the values leave out."]}}, {"molecules_per_nm²": 2.55, "area_per_molecule_Å²": 39.2, "molecules_in_the_cell": 1, "k_points": "7×7", "energy_of_the_equation_per_molecule_eV": {"rev-vdW-DF2": -2.44, "r²SCAN+rVV10": -2.63, "optB88-vdW": -2.63, "BEEF-vdW": -1.76}, "energy_per_area_in_rev-vdW-DF2_eV_per_nm²": -6.2, "change_of_work_function_eV": {"rev-vdW-DF2": -0.79, "r²SCAN+rVV10": -0.68, "optB88-vdW": -0.79, "BEEF-vdW": -0.71}, "work_function_of_the_clean_slab_eV": {"rev-vdW-DF2": 5.68, "r²SCAN+rVV10": 5.61, "optB88-vdW": 5.75, "BEEF-vdW": 5.78}, "tilt_of_each_tail_degrees": [62], "thickness_Å": 2.8, "each_molecule's_bonds_to_the_face_Å": ["O–Ru 2.05, C–Ru 2.49"], "packings_relaxed_with_the_potential": 170, "DFT's_other_packings_above_it_eV_per_molecule": [0.01, 0.03], "doubts": ["Some of these results are doubtful; see the notes after them."], "notes_on_the_results": {"doubts": ["A run with spin in rev-vdW-DF2, on the relaxations' k-points, kept 1.2 μB a cell, which the values leave out."]}}], "between_the_densities": {"molecules_per_nm²_with_the_lowest_energy_per_molecule": {"rev-vdW-DF2": 2.55, "r²SCAN+rVV10": 2.55, "optB88-vdW": 2.55, "BEEF-vdW": 2.55}, "one_density_is_within_0.05_eV_of_the_lowest_in_every_method": true, "energy_of_each_added_molecule_eV": {"from 2.55 to 3.40 per nm²": {"rev-vdW-DF2": -1.0, "r²SCAN+rVV10": -1.2, "optB88-vdW": -1.2, "BEEF-vdW": -0.7}, "from 3.40 to 5.10 per nm²": {"rev-vdW-DF2": -1.1, "r²SCAN+rVV10": -1.2, "optB88-vdW": -1.3, "BEEF-vdW": -0.5}}, "note": "An added molecule's energy is a small difference between two layers, which magnifies their errors several times."}, "structure_of_one_layer": {"molecules_per_nm²": 5.1, "cell_Å": [[5.139, -3.485, 0.0], [3.544, 5.227, 0.0], [0.0, 0.0, 36.0]], "atoms_Å": ["O 2.57 -1.74 1.00 held", "Ru 4.34 0.87 2.23 held", "Ru 3.85 -2.61 2.23 held", "O 6.32 1.02 2.23 held", "O 4.94 -1.02 2.23 held", "O 2.57 -1.74 3.46 held", "O 4.32 0.84 4.16", "Ru 2.55 -1.77 5.39", "Ru 3.04 1.72 5.40", "O 4.53 -1.63 5.43", "O 4.13 3.32 5.34", "O 4.34 0.86 6.65", "O 5.01 -3.68 7.31", "Ru 4.22 0.70 8.58", "Ru 1.16 -1.06 8.52", "O 3.63 2.59 8.72", "O 2.25 0.55 8.43", "O 5.09 -3.57 9.84", "O 0.00 -0.00 1.00 held", "Ru 1.77 2.61 2.23 held", "Ru 1.28 -0.87 2.23 held", "O 3.75 2.76 2.23 held", "O 2.37 0.73 2.23 held", "O 0.00 -0.00 3.46 held", "O 6.89 -0.90 4.16", "Ru 5.12 -3.51 5.39", "Ru 5.61 -0.02 5.40", "O 1.96 0.12 5.43", "O 6.69 1.57 5.34", "O 6.91 -0.88 6.65", "O 2.44 -1.94 7.31", "Ru 6.78 -1.04 8.58", "Ru 3.73 -2.80 8.52", "O 6.20 0.85 8.72", "O 4.81 -1.19 8.43", "O 2.52 -1.83 9.84", "O 7.51 5.46 10.57", "C 7.70 5.86 11.81", "C 8.09 7.19 12.14", "C 8.28 7.53 13.47", "C 8.07 6.59 14.49", "C 7.67 5.28 14.17", "C 7.48 4.92 12.85", "H 8.27 7.90 11.34", "H 8.58 8.55 13.73", "H 8.23 6.87 15.54", "H 7.51 4.55 14.97", "H 7.18 3.91 12.58", "O 1.39 1.97 10.57", "C 1.58 2.38 11.81", "C 1.37 1.44 12.85", "C 1.56 1.80 14.17", "C 1.96 3.11 14.49", "C 2.16 4.04 13.47", "C 1.97 3.70 12.14", "H 1.06 0.42 12.58", "H 1.40 1.07 14.97", "H 2.11 3.39 15.54", "H 2.47 5.06 13.72", "H 2.15 4.41 11.33", "H 3.04 -1.09 10.29", "H 5.61 -2.84 10.29"]}, "run_times": ["rev-vdW-DF2 relaxation of a molecule in VASP, with the learned potential PET-MAD-S choosing the steps (13 atoms): 161 s on 32 vCPUs (AMD EPYC).", "single points of a molecule in VASP, in rev-vdW-DF2, optB88-vdW, BEEF-vdW (13 atoms): 359 s on 32 vCPUs (AMD EPYC).", "single points of a molecule in VASP, in r²SCAN+rVV10 (13 atoms): 249 s on 32 vCPUs (AMD EPYC).", "search over packings with the learned potential PET-MAD-S and D3, 12 runs (54 to 80 atoms): 265 to 711 s each on 32 vCPUs (AMD EPYC, Intel Xeon).", "rev-vdW-DF2 relaxation in VASP, with the learned potential PET-MAD-S choosing the steps, 10 runs (54 to 80 atoms): 1,769 to 2,501 s each on 32 vCPUs (AMD EPYC, Intel Xeon).", "rev-vdW-DF2 relaxation in VASP, with the learned potential PET-MAD-S choosing the steps, 7 runs (36 to 49 atoms): 1,250 to 4,196 s each on 16 vCPUs (AMD EPYC, Intel Xeon).", "single points in VASP, in rev-vdW-DF2, optB88-vdW, BEEF-vdW, 6 runs (54 to 80 atoms): 2,111 to 4,282 s each on 32 vCPUs (AMD EPYC, Intel Xeon).", "single points in VASP, in rev-vdW-DF2, optB88-vdW, BEEF-vdW, 4 runs (36 to 49 atoms): 2,293 to 6,744 s each on 16 vCPUs (AMD EPYC).", "single points in VASP, in r²SCAN+rVV10, 5 runs (36 to 80 atoms): 2,671 to 6,142 s each on 32 vCPUs (AMD EPYC, Intel Xeon).", "single points in VASP, in rev-vdW-DF2, with spin, 2 runs (62 to 80 atoms): 1,350 to 2,463 s each on 32 vCPUs (AMD EPYC, Intel Xeon).", "search over packings with the learned potential PET-MAD-S and D3, 6 runs (45 to 49 atoms): 125 to 247 s each on 16 vCPUs (AMD EPYC, Intel Xeon).", "single points in VASP, in rev-vdW-DF2, with spin (49 atoms): 1,406 s on 16 vCPUs (AMD EPYC)."]}